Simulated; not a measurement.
{"formula": "Fr2SeCl6", "space_group": "Fm-3m", "property": "effective masses", "method": {"name": "r²SCAN+rVV10 without spin–orbit coupling or phonons, as the bare bands' conductivity masses, averaged over each edge's carriers at 300 K", "program": "The DFT code and BoltzTraP2 26.3.1", "known_error": "In our tests against HSE06 with spin–orbit coupling, r²SCAN's mean masses were 8% off for the electrons of 12 semiconductors and 13% off for the holes of nine, which were mostly too light."}, "notes": ["The distance to the next band is the least at one k-point, among the states within 0.1 eV of the edge.", "Spin–orbit coupling on its heavy atoms can change the masses markedly.", "The remaining notes are on the crystal's structure and ground state.", "Nearly all the compounds of Fr from which the hull is built are copies of like elements' compounds, so a missing competing phase is likelier than usual.", "The gap of a halide in r²SCAN+rVV10 is typically 25 to 35% too narrow, by our tests."], "structure": {"cell": {"a": 10.36}, "sites": [["Fr", "8c", 0.25, 0.25, 0.25], ["Se", "4a", 0, 0, 0], ["Cl", "24e", 0.2341, 0, 0]], "relaxed_in": "r²SCAN+rVV10", "starting_structure": "a guess, made by putting other elements into another crystal's structure, with its cell estimated from like compounds, by learned potentials and a fit to DFT's volumes"}, "values": {"electron_mass_mₑ": 0.7, "electron_density_of_states_mass_mₑ": 1.7, "effective_density_of_conduction_states_at_300_K_per_cm3": 5.6e+19, "conduction_bottom_at": "L", "distance_to_the_next_conduction_band_eV": 0.72, "hole_mass_mₑ": 3.0, "hole_density_of_states_mass_mₑ": 9.5, "effective_density_of_valence_states_at_300_K_per_cm3": 7.4e+20, "valence_top_at": "W", "distance_to_the_next_valence_band_eV": 0.31}, "ground_state": {"method": "r²SCAN+rVV10", "program": "dft", "energy_above_hull_meV_per_atom": 0, "magnetic_order": "none"}, "run_times": {"this_property": ["r²SCAN+rVV10 single point with band energies (9 atoms, 4×4×4 k-mesh, bands at 16 k-points): 31 s on 4 vCPUs (Intel Xeon).", "r²SCAN+rVV10 single point with band energies, 4 runs (9 atoms, 4×4×4 k-mesh): from 6 s (bands at 91 k-points) to 28 s (bands at 320 k-points) on 16 vCPUs, summing to 69 s.", "BoltzTraP2, band interpolation and Boltzmann transport (9 atoms, 6 bands, 257 irreducible k-points): 4 s on 4 vCPUs (Intel Xeon).", "Together these used 21 vCPU-minutes."]}}